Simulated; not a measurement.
{"property": "wetting of a surface by a metal: the energies of its first pseudomorphic layers", "metal": "Re", "substrate": "Ta(100)", "series": ["Whole layers on Ta(100), by the metal", "Whole layers of Re, by the substrate"], "slab": "The slab was cut from the bulk crystal, and its lowest 2 atoms are held. Its cell has 10 atoms.", "method": "Plane-wave PAW DFT, with a dipole correction, a 15×15 k-mesh and 0.15 eV of Gaussian smearing, from which the energies are extrapolated to none. r²SCAN+rVV10 (cutoff 450 eV) chose the structures. PBEsol (420 eV), rev-vdW-DF2 (420 eV) and RPBE (420 eV) relaxed those again wherever they give a value, with no wider search. Each of these has its own lattice constant. In the DFT code each final energy had a search for lower electronic states with collinear spins, which doesn't try every magnetic order. There is no spin–orbit, zero-point or thermal term, and no vibrations were calculated. The free atom is in each method's lowest state, which needn't be the real atom's.", "search": "Each layer has one atom in the face's smallest cell. It was relaxed from each deep hollow of the best stack so far. Each method then relaxed the best again from a shifted start with no symmetry, while the other places may be saddles. The buried layer began as the first, with its atom and the substrate's top one swapped. The face's smallest cell allows nothing with a longer period, such as a slightly denser or looser layer, a dislocation, a ripple, or an alloy or antiferromagnetic order within a layer, any of which could lie lower. The clean face is unreconstructed too, which favours wetting where the real one reconstructs.", "definitions": "A layer's energy is the best stack's with it less the best without it, for each atom, over the unstrained bulk metal. If the first is negative, a whole layer is lower than large islands on this bare surface, so the metal wets it in equilibrium. If it's positive, this pseudomorphic layer alone doesn't wet.", "known_errors": "This method missed our own mark against measurements. In r²SCAN+rVV10 the first layer's sign gave the observed growth in 29 of 35 pairs, and wrongly said 'wets' in 1 and 'does not wet' in 5, while guessing that metals alone are wetted gets 29. Most of the latter misses are cobalt's. Real growth needn't be in equilibrium, and no nitride or carbide was among those pairs. On twelve of their own faces, metals' layers, which should be zero, were within 0.04 eV of it (about 1% of their cohesive energies). The smallest cell can hold a layer that isn't stable. Growing a stack layer by layer can miss a lower one. ", "layers'_energies_over_the_bulk_metal_eV": {"layer 1": {"r²SCAN+rVV10": 0.19, "PBEsol": 0.25, "rev-vdW-DF2": 0.18, "RPBE": 0.15}, "layer 2": {"r²SCAN+rVV10": 0.35, "PBEsol": 0.38, "rev-vdW-DF2": 0.38, "RPBE": 0.36}, "layer 3": {"r²SCAN+rVV10": 0.11, "PBEsol": 0.16, "rev-vdW-DF2": 0.15, "RPBE": 0.15}}, "agreement_on_the_sign": {"layer 1": "all 4 methods agree", "layer 2": "all 4 methods agree", "layer 3": "all 4 methods agree"}, "first_layer's_change_of_the_surface_energy_J_per_m2": {"r²SCAN+rVV10": 0.29, "PBEsol": 0.37, "rev-vdW-DF2": 0.27, "RPBE": 0.22}, "first_layer's_binding_against_free_atoms_eV": {"r²SCAN+rVV10": 7.77, "PBEsol": 8.54, "rev-vdW-DF2": 7.9, "RPBE": 6.89}, "first_layer_buried_under_the_substrate's_top_layer_over_lying_on_it_eV": {"r²SCAN+rVV10": -0.78, "PBEsol": -0.69, "rev-vdW-DF2": -0.64, "RPBE": -0.61}, "free_atom's_unpaired_electrons": {"r²SCAN+rVV10": 5.0, "PBEsol": 5.0, "rev-vdW-DF2": 5.0, "RPBE": 5.0}, "bulk_metal_cohesive_energy_eV": {"r²SCAN+rVV10": 7.96, "PBEsol": 8.79, "rev-vdW-DF2": 8.08, "RPBE": 7.04}, "in_r²SCAN+rVV10": {"surface_cell_ang": [[3.294, 0.0], [0.0, 3.294]], "bulk_metal": "hcp, with a = 2.752 Å and c = 4.453 Å", "principal_strains_of_the_layers_percent": {"against bcc (100) at the same volume per atom": [7.0, 7.0]}, "clean_slab": {"work_function_eV": 3.91}, "with 1 layer": {"neighbours_beneath_from_the_first_layer_up": ["4 Ta at 2.63 Å and 1 Ta at 2.97 Å, and straight above Ta at a depth of 2.97 Å"], "bader_charges_from_the_first_layer_up_e": [-0.95], "Hirshfeld_moments_from_the_first_layer_up_muB": [0.0], "top_layer's_d_band_centre_within_-10_to_8_eV_of_the_Fermi_level_eV": -0.25, "work_function_eV": 4.14, "atoms_ang": ["Ta 0.000 0.000 2.000", "Ta 1.647 1.647 3.647", "Ta 0.000 0.000 5.258", "Ta 1.647 1.647 6.950", "Ta 0.000 0.000 8.580", "Ta 1.647 1.647 10.223", "Ta 0.000 0.000 11.906", "Ta 1.647 1.647 13.521", "Ta 0.000 0.000 15.107", "Ta 1.647 1.647 16.856", "Re 3.294 3.294 18.073"]}, "with 2 layers": {"neighbours_beneath_from_the_first_layer_up": ["4 Ta at 2.84 Å and 1 Ta at 3.24 Å, and straight above Ta at a depth of 3.24 Å", "4 Re at 2.59 Å and 1 Ta at 2.76 Å, and straight above Ta at a depth of 2.76 Å"], "bader_charges_from_the_first_layer_up_e": [-0.4, -0.28], "Hirshfeld_moments_from_the_first_layer_up_muB": [0.0, 0.0], "top_layer's_d_band_centre_within_-10_to_8_eV_of_the_Fermi_level_eV": -0.76, "work_function_eV": 4.51, "atoms_ang": ["Ta 0.000 0.000 2.000", "Ta 1.647 1.647 3.647", "Ta 0.000 0.000 5.257", "Ta 1.647 1.647 6.948", "Ta 0.000 0.000 8.595", "Ta 1.647 1.647 10.237", "Ta 0.000 0.000 11.893", "Ta 1.647 1.647 13.548", "Ta 0.000 0.000 15.163", "Ta 1.647 1.647 16.771", "Re 3.294 3.294 18.403", "Re 4.941 4.941 19.529"]}, "with 3 layers": {"neighbours_beneath_from_the_first_layer_up": ["4 Ta at 2.75 Å and 1 Ta at 3.18 Å, and straight above Ta at a depth of 3.18 Å", "4 Re at 2.83 Å and 1 Ta at 3.07 Å, and straight above Ta at a depth of 3.07 Å", "4 Re at 2.56 Å and 1 Re at 2.67 Å, and straight above Re at a depth of 2.67 Å"], "bader_charges_from_the_first_layer_up_e": [-0.65, 0.03, -0.15], "Hirshfeld_moments_from_the_first_layer_up_muB": [0.0, 0.0, 0.0], "top_layer's_d_band_centre_within_-10_to_8_eV_of_the_Fermi_level_eV": -0.94, "work_function_eV": 4.41, "atoms_ang": ["Ta 0.000 0.000 2.000", "Ta 1.647 1.647 3.647", "Ta 0.000 0.000 5.258", "Ta 1.647 1.647 6.951", "Ta 0.000 0.000 8.585", "Ta 1.647 1.647 10.228", "Ta 0.000 0.000 11.892", "Ta 1.647 1.647 13.524", "Ta 0.000 0.000 15.138", "Ta 1.647 1.647 16.852", "Re 3.294 3.294 18.322", "Re 4.941 4.941 19.926", "Re 6.588 6.588 20.993"]}, "with the buried layer": {"top_atoms_ang": ["Ta 1.647 1.647 13.496", "Ta 0.000 0.000 15.142", "Re 1.647 1.647 16.773", "Ta 3.294 3.294 18.109"]}}, "run_times": ["r²SCAN+rVV10 relaxation of a bulk metal in the DFT code, 2 runs (1 to 2 atoms): 12 to 15 s each on 8 vCPUs (AMD EPYC).", "r²SCAN+rVV10 relaxation of a clean slab (10 atoms): 170 s on 16 vCPUs (AMD EPYC).", "r²SCAN+rVV10 relaxation of whole layers, with the search for lower states, in the DFT code, 4 runs (11 to 13 atoms): 273 to 442 s each on 8 vCPUs (AMD EPYC).", "r²SCAN+rVV10 relaxation of whole layers from a shifted start, with no symmetry, in the DFT code, 8 runs (11 to 13 atoms): 102 to 221 s each on 8 vCPUs (AMD EPYC).", "PBEsol relaxation of a bulk metal in the DFT code, 2 runs (1 to 2 atoms): 8 to 9 s each on 8 vCPUs (AMD EPYC).", "PBEsol relaxation of a clean slab (10 atoms): 13 s on 16 vCPUs (AMD EPYC).", "PBEsol relaxation of whole layers, with the search for lower states, in the DFT code, 4 runs (11 to 13 atoms): 165 to 264 s each on 8 vCPUs (AMD EPYC).", "PBEsol relaxation of whole layers from a shifted start, with no symmetry, in the DFT code, 4 runs (11 to 13 atoms): 99 to 128 s each on 8 vCPUs (AMD EPYC, Intel Xeon).", "rev-vdW-DF2 relaxation of a bulk metal in the DFT code, 2 runs (1 to 2 atoms): 11 s each on 8 vCPUs (AMD EPYC).", "rev-vdW-DF2 relaxation of a clean slab (10 atoms): 19 s on 16 vCPUs (AMD EPYC).", "rev-vdW-DF2 relaxation of whole layers, with the search for lower states, in the DFT code, 4 runs (11 to 13 atoms): 156 to 246 s each on 8 vCPUs (AMD EPYC).", "rev-vdW-DF2 relaxation of whole layers from a shifted start, with no symmetry, in the DFT code, 4 runs (11 to 13 atoms): 91 to 130 s each on 8 vCPUs (AMD EPYC).", "RPBE relaxation of a bulk metal in the DFT code, 2 runs (1 to 2 atoms): 8 to 9 s each on 8 vCPUs (AMD EPYC).", "RPBE relaxation of a clean slab (10 atoms): 15 s on 16 vCPUs (AMD EPYC).", "RPBE relaxation of whole layers, with the search for lower states, in the DFT code, 4 runs (11 to 13 atoms): 136 to 202 s each on 8 vCPUs (AMD EPYC).", "RPBE relaxation of whole layers from a shifted start, with no symmetry, in the DFT code, 4 runs (11 to 13 atoms): 89 to 151 s each on 8 vCPUs (AMD EPYC).", "r²SCAN+rVV10 single point of a clean slab, with the search for lower states, in the DFT code (10 atoms): 134 s on 16 vCPUs (AMD EPYC).", "r²SCAN+rVV10 states of a free atom in the DFT code (1 atoms): 34 s on 8 vCPUs (AMD EPYC).", "PBEsol single point of a clean slab, with the search for lower states, in the DFT code (10 atoms): 64 s on 16 vCPUs (AMD EPYC).", "PBEsol states of a free atom in the DFT code (1 atoms): 11 s on 8 vCPUs (AMD EPYC).", "rev-vdW-DF2 single point of a clean slab, with the search for lower states, in the DFT code (10 atoms): 68 s on 16 vCPUs (AMD EPYC).", "rev-vdW-DF2 states of a free atom in the DFT code (1 atoms): 17 s on 8 vCPUs (AMD EPYC).", "RPBE single point of a clean slab, with the search for lower states, in the DFT code (10 atoms): 77 s on 16 vCPUs (AMD EPYC).", "RPBE states of a free atom in the DFT code (1 atoms): 10 s on 8 vCPUs (AMD EPYC)."]}